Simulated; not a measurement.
{"material": "Pnna SnWO₄(110) on I4₁/a AgTcO₄(101)", "family": "junctions of semiconductors and insulators", "design": {"substrate": "AgTcO4", "film": "SnWO4", "fit": 1}, "method": "One abrupt interface between two stoichiometric slabs in vacuum, at 0 K, with the film strained to the substrate. Indices are on the axes of each space group's standard setting. Each crystal was relaxed beforehand in r²SCAN+rVV10 in VASP. The learned potential PET-MAD ranked its faces and endings, and with D3 chose the arrangement, and but for magnetic metals and some other magnets set the film's thinning and inner displacements and each slab's far face, which DFT holds as they are. r²SCAN+rVV10 in our DFT code (PAW, 480 eV, dipole correction) relaxed up to 6 Å on each side of the interface, and the same atoms of each slab alone, for up to three pairs of endings. The values are those of the pair with the highest work of separation less the cost of its two cuts, which is the potential's less what the bare slabs gain in DFT. Band edges are those of the unstrained bulk crystals in HSE06, plus any spin–orbit shift from r²SCAN in VASP, lined up by the atoms' potentials in each slab's middle, and followed to the interface along any field there.", "check_against_measurements": {"summary": "The valence offsets were compared with published measurements on 103 pairs, whatever face was measured, and the conduction offsets on 40, many of them derived from measured gaps. They were 0.91 and 0.93 eV off (root mean square). Half of the valence offsets were within 0.38 eV, but 19 missed by over 1 eV, and the worst by 3.9 eV. Sorted afterwards, those with a face that is said to be made neutral by a partly filled plane, or with a warning of a field, did no better than predicting no change, and those with a gap of over 6 eV were about 1.2 eV off. The work and the dipole are unchecked. About a fifth of the library was added after this comparison: most of its magnets, ordered alloys and semimetals, every crystal of over 24 atoms, and those with Pr, Nd or a noble gas.", "properties": {"valence offset": {"bar": "missed, with a mean error in a change of 0.92 eV, against a bar of 0.35 and 1.76 for predicting no change", "least_change_taken_as_resolved": "0.95 eV"}, "conduction offset": {"bar": "missed, with a mean error in a change of 0.70 eV, against a bar of 0.35 and 1.42 for predicting no change", "least_change_taken_as_resolved": "0.95 eV"}}}, "known_limit": "Our DFT code often warns that a k-mesh, which is shifted off Γ, lacks the crystal's symmetry. For 107 bulk crystals with that warning, the HSE06 gaps were within 0.1 eV of VASP's. Its effect on the slabs is untested.", "warnings": ["Nothing tests how far the two crystals would react in time, or whether this interface could be grown. Other faces, endings or oxygen contents can give very different values."], "caution": "Some of these results are doubtful; see the notes after them.", "substrate": {"formula": "AgTcO4", "space_group": "I4_1/a", "lattice_lengths_A": [5.227, 5.227, 11.446], "face": "(101)", "cells_in_the_ending": 1, "outer_planes_before_relaxing": "O, TcO at 1.4 Å, O at 2.2 Å, AgO at 2.6 Å", "on_the_relaxed_bare_face": "each element's outermost atom lies at a depth of 0.0 Å for O, 1.5 Å for Tc and 2.7 Å for Ag", "hse06_gap_eV": 2.52, "r2scan_rvv10_gap_without_spin_orbit_coupling_eV": 1.58, "spin_orbit_coupling_included": true, "bare_ionisation_energy_eV": 8.53, "bare_electron_affinity_eV": 6.01}, "film": {"formula": "SnWO4", "space_group": "Pnna", "lattice_lengths_A": [5.564, 11.667, 4.98], "face": "(110)", "cells_in_the_ending": 1, "outer_planes_before_relaxing": "SnO, O at 0.6 Å, WO at 1.1 Å, O₂ at 1.5 Å (the cut goes through a plane of Sn₂O₂, and leaves it partly filled, with SnO)", "on_the_relaxed_bare_face": "each element's outermost atom lies at a depth of 0.0 Å for O, 0.3 Å for Sn and 1.6 Å for W", "note": "The lattice lengths are the unstrained crystal's, and the bare levels the strained film's.", "hse06_gap_eV": 1.78, "r2scan_rvv10_gap_without_spin_orbit_coupling_eV": 1.25, "spin_orbit_coupling_included": true, "bare_ionisation_energy_eV": 6.46, "bare_electron_affinity_eV": 4.69}, "fit": "1 cell of SnWO₄(110) on 2 of AgTcO₄(101), with [001] along [010], in 65.8 Å² and 228 atoms; the film is strained by +5.0% and −2.6% in the plane and −0.5% along its normal", "values": {"valence_offset_eV": 1.68, "conduction_offset_eV": 0.95, "work_of_separation_J_per_m2": 0.58, "shortest_distance_across_A": 2.21, "interface_dipole_eV": -0.38, "alignment": "staggered (type II), with the lower conduction edge in AgTcO₄ and the higher valence edge in SnWO₄"}, "standard_errors": {"work_of_separation_J_per_m2": 0.02, "valence_offset_eV": 0.46, "conduction_offset_eV": 0.46, "interface_dipole_eV": 0.15, "shortest_distance_across_A": 0.02}, "definitions": {"valence_offset_eV": "The film's valence edge less the substrate's.", "conduction_offset_eV": "The film's conduction edge less the substrate's.", "work_of_separation_J_per_m2": "The energy to part the interface into two relaxed slabs, with the film still strained.", "shortest_distance_across_A": "The shortest distance between an atom of the substrate and one of the film.", "interface_dipole_eV": "How far joining raises the film's levels against the substrate's, from where a common vacuum level puts them.", "standard_errors": "Rough allowances for tied endings, a field in a slab, charge in r²SCAN's bands or a semimetal's gap on the k-mesh. They aren't statistical, and leave out the method's own error."}, "search": ["the learned potential PET-MAD, with D3's dispersion, relaxed 120 placings of 6 pairs of endings, and has a work of separation of 0.53 J/m² for this one", "AgTcO₄ ends, before relaxing and in one cell of its face, in O, TcO at 1.4 Å, O at 2.2 Å, AgO at 2.6 Å", "SnWO₄ ends, before relaxing and in one cell of its face, in SnO, O at 0.6 Å, WO at 1.1 Å, O₂ at 1.5 Å (the cut goes through a plane of Sn₂O₂, and leaves it partly filled, with SnO)"], "other_endings": ["in the same DFT with AgTcO₄ ending in AgO, O at 0.5 Å, O at 0.9 Å, TcO at 1.3 Å, which ranks 0.01 J/m² behind: valence offset +0.77 eV, conduction offset +0.03 eV, dipole −0.08 eV and work of separation 0.53 J/m², with a bare ionisation energy of 7.31 eV for AgTcO₄ and Sn–O nearest across (its joined cell's furthest atom, of O, moved 1.44 Å; less sure, for a rearranged joined cell)", "in the same DFT with AgTcO₄ ending in AgO, O at 0.5 Å, O at 0.9 Å, TcO at 1.3 Å and SnWO₄ ending in Sn, O at 0.4 Å, O at 0.9 Å, O at 1.3 Å (the cut goes through a plane of Sn₂O₂, and leaves it partly filled, with Sn), which ranks 0.14 J/m² behind: valence offset +1.34 eV, conduction offset +0.60 eV, dipole +0.40 eV and work of separation 0.40 J/m², with a bare ionisation energy of 7.31 eV for AgTcO₄, a bare ionisation energy of 6.37 eV for SnWO₄ and O–Ag nearest across (its joined cell's furthest atom, of Sn, moved 0.82 Å)", "another pair of endings ties with the first, in this ranking or in the potential's alone, so its values could have come first"], "bonding": "shortest distance across 2.21 Å (Sn–O, the film's atom first); contacts within 1.17 times their covalent radii and 0.7 Å of both atoms' shortest: Sn–O 1.5 per nm² at 2.21 Å, O–Ag 1.5 per nm² at 2.37 Å, Sn–Ag 1.5 per nm² at 2.61 Å", "structure": {"cell_A": [[5.227, 0.0, 0.0], [0.0, 12.583, 0.0], [0.0, 0.0, 64.0]], "symbols": "O O Tc O O Ag Ag O O O Tc O O Tc O O O Ag Ag O O O Tc O O Tc O O O Ag Ag O O O Tc O O Tc O O O Ag Ag O O O Tc O O Tc O O O Ag Ag O O Tc O O O O Tc O O Ag Ag O O O Tc O O Tc O O O Ag Ag O O O Tc O O Tc O O O Ag Ag O O O Tc O O Tc O O O Ag Ag O O O Tc O O Tc O O O Ag Ag O O Tc O O O Sn O W O O O O W O O Sn Sn O O W O O O O W O O Sn Sn O O W O O O O W O O Sn Sn O O W O O O O W O O Sn Sn O O W O O O O W O O Sn Sn O O W O O O O W O O Sn Sn O O W O O O O W O O Sn Sn O O W O O O O W O O Sn Sn O O W O O O O W O Sn O", "substrate_atoms": 120, "positions_from_the_learned_potential_A": [[0.46, 0.73, 7.66], [1.36, 5.3, 8.98], [5.09, 0.3, 9.17], [4.35, 1.7, 9.9], [3.83, 6.08, 10.15], [5.14, 3.98, 10.35], [2.58, 1.33, 11.53], [1.36, 5.57, 11.71], [3.33, 3.62, 12.0], [0.74, 2.76, 12.42], [2.6, 4.99, 12.76], [3.83, 6.17, 13.01], [4.0, 1.22, 13.68], [0.01, 2.39, 13.95], [1.88, 4.62, 14.29], [4.5, 3.77, 14.67], [1.23, 1.81, 15.02], [0.0, 6.07, 15.15], [2.61, 3.47, 16.34], [4.0, 1.44, 16.46], [3.34, 5.77, 16.81], [0.73, 4.92, 17.2], [0.0, 0.86, 17.52], [1.23, 2.05, 17.79], [4.0, 3.37, 18.45], [0.0, 4.55, 18.71], [4.5, 0.49, 19.04], [4.5, 5.94, 19.43], [1.23, 3.98, 19.78], [2.61, 1.95, 19.9], [2.61, 5.64, 21.09], [4.0, 3.61, 21.21], [0.73, 1.65, 21.56], [3.34, 0.8, 21.95], [0.0, 3.03, 22.28], [1.23, 4.22, 22.54], [4.0, 5.54, 23.2], [2.61, 0.43, 23.47], [4.5, 2.67, 23.8], [1.88, 1.82, 24.18], [1.23, 6.15, 24.53], [2.61, 4.12, 24.66], [0.0, 1.52, 25.84], [4.0, 5.78, 25.97], [0.73, 3.82, 26.32], [3.36, 2.94, 26.8], [0.0, 5.2, 27.04], [3.84, 0.08, 27.32], [1.36, 1.39, 27.98], [2.6, 2.55, 28.3], [4.52, 4.86, 28.58], [1.86, 3.93, 29.01], [3.78, 1.96, 29.43], [5.12, 12.53, 29.44], [5.0, 3.27, 31.0], [1.2, 1.4, 30.78], [1.26, 6.03, 30.93], [2.32, 0.81, 31.98], [3.47, 1.99, 32.38], [1.4, 0.38, 33.35], [3.07, 7.03, 7.66], [3.97, 11.59, 8.98], [2.48, 6.59, 9.17], [1.73, 7.99, 9.9], [1.22, 12.37, 10.15], [2.53, 10.27, 10.35], [5.19, 7.63, 11.53], [3.97, 11.86, 11.71], [0.72, 9.91, 12.0], [3.35, 9.05, 12.42], [5.21, 11.28, 12.76], [1.21, 12.46, 13.01], [1.39, 7.51, 13.68], [2.62, 8.68, 13.95], [4.5, 10.91, 14.29], [1.88, 10.06, 14.67], [3.84, 8.1, 15.02], [2.61, 12.36, 15.15], [0.0, 9.76, 16.34], [1.39, 7.73, 16.46], [0.73, 12.06, 16.81], [3.34, 11.21, 17.2], [2.61, 7.16, 17.52], [3.84, 8.34, 17.79], [1.39, 9.66, 18.45], [2.61, 10.84, 18.71], [1.88, 6.79, 19.04], [1.88, 12.23, 19.43], [3.84, 10.27, 19.78], [0.0, 8.24, 19.9], [0.0, 11.93, 21.09], [1.39, 9.9, 21.21], [3.34, 7.94, 21.56], [0.73, 7.09, 21.95], [2.61, 9.33, 22.28], [3.84, 10.51, 22.54], [1.39, 11.83, 23.2], [0.0, 6.72, 23.47], [1.88, 8.96, 23.8], [4.5, 8.11, 24.18], [3.84, 12.44, 24.53], [0.0, 10.41, 24.66], [2.61, 7.81, 25.84], [1.39, 12.07, 25.97], [3.34, 10.11, 26.32], [0.73, 9.32, 26.74], [2.6, 11.49, 27.04], [1.23, 6.39, 27.29], [4.09, 7.73, 28.02], [0.07, 8.93, 28.28], [1.87, 11.12, 28.57], [4.52, 10.27, 29.08], [1.35, 8.37, 29.29], [2.71, 6.25, 29.24], [2.72, 9.81, 30.59], [4.27, 7.76, 30.87], [3.16, 12.03, 31.3], [5.1, 6.55, 31.79], [0.41, 7.25, 33.28], [4.04, 5.23, 32.01], [4.85, 1.27, 56.34], [1.83, 3.67, 55.65], [5.18, 7.16, 55.44], [4.18, 0.72, 54.85], [2.27, 5.72, 55.25], [3.54, 11.66, 55.02], [2.28, 8.65, 54.88], [2.86, 1.95, 54.45], [1.37, 7.12, 54.49], [0.28, 0.71, 53.65], [0.9, 3.31, 53.74], [4.41, 4.68, 53.24], [1.93, 10.49, 53.89], [0.78, 6.02, 53.03], [0.43, 8.53, 53.02], [1.66, 1.92, 52.58], [3.17, 7.38, 52.69], [2.54, 0.34, 52.36], [3.46, 10.13, 52.33], [2.93, 2.96, 51.82], [4.28, 8.47, 51.88], [0.43, 1.93, 51.3], [4.97, 4.44, 51.18], [1.47, 5.91, 50.92], [4.0, 11.96, 51.02], [5.02, 7.23, 50.65], [0.3, 9.76, 50.58], [4.22, 3.08, 50.08], [2.88, 8.74, 50.15], [3.45, 1.42, 49.7], [2.37, 11.37, 49.71], [2.94, 4.05, 49.27], [1.59, 9.7, 49.34], [0.28, 3.06, 48.82], [0.84, 5.57, 48.68], [4.4, 6.98, 48.45], [1.79, 0.68, 48.47], [0.84, 8.38, 48.24], [0.28, 10.9, 48.1], [1.6, 4.25, 47.58], [2.94, 9.91, 47.65], [2.37, 2.58, 47.2], [3.45, 12.54, 47.22], [2.88, 5.21, 46.77], [4.23, 10.87, 46.84], [0.32, 4.22, 46.31], [4.98, 6.74, 46.19], [1.42, 8.14, 45.95], [4.03, 1.85, 45.96], [4.98, 9.55, 45.74], [0.31, 12.07, 45.6], [4.22, 5.41, 45.09], [2.88, 11.07, 45.15], [3.45, 3.75, 44.71], [2.37, 1.12, 44.72], [2.94, 6.38, 44.27], [1.59, 12.03, 44.34], [0.28, 5.39, 43.82], [0.84, 7.9, 43.68], [4.4, 9.31, 43.45], [1.79, 3.01, 43.47], [0.84, 10.71, 43.24], [0.28, 0.65, 43.1], [1.6, 6.58, 42.59], [2.94, 12.24, 42.65], [2.37, 4.91, 42.21], [3.45, 2.29, 42.22], [2.88, 7.54, 41.77], [4.23, 0.62, 41.84], [0.32, 6.55, 41.31], [4.98, 9.07, 41.19], [1.42, 10.48, 40.95], [4.03, 4.18, 40.96], [4.98, 11.88, 40.74], [0.31, 1.82, 40.6], [4.22, 7.75, 40.09], [2.88, 0.82, 40.15], [3.45, 6.08, 39.71], [2.37, 3.45, 39.72], [2.94, 8.71, 39.27], [1.59, 1.78, 39.34], [0.29, 7.75, 38.86], [0.88, 10.28, 38.7], [4.42, 11.66, 38.48], [1.79, 5.34, 38.45], [0.85, 0.46, 38.23], [0.2, 3.02, 38.17], [1.59, 8.93, 37.59], [2.93, 1.91, 37.65], [2.3, 7.25, 37.18], [3.3, 4.6, 37.1], [2.82, 9.92, 36.72], [4.2, 2.94, 36.85], [0.21, 8.92, 36.44], [4.89, 11.52, 36.16], [1.43, 0.35, 35.93], [3.95, 6.61, 35.82], [5.07, 1.71, 35.82], [0.23, 4.27, 35.69], [4.27, 10.14, 35.14], [2.78, 2.85, 35.15], [3.34, 8.45, 34.66], [2.5, 5.69, 34.52], [3.11, 10.94, 34.08], [1.66, 4.11, 34.58], [0.44, 9.98, 34.03], [2.08, 9.12, 33.13], [1.09, 3.72, 32.98]], "relaxed_positions_A": [[0.46, 0.73, 7.66], [1.36, 5.3, 8.98], [5.09, 0.3, 9.17], [4.35, 1.7, 9.9], [3.83, 6.08, 10.15], [5.14, 3.98, 10.35], [2.58, 1.33, 11.53], [1.36, 5.57, 11.71], [3.33, 3.62, 12.0], [0.74, 2.76, 12.42], [2.6, 4.99, 12.76], [3.83, 6.17, 13.01], [4.0, 1.22, 13.68], [0.01, 2.39, 13.95], [1.88, 4.62, 14.29], [4.5, 3.77, 14.67], [1.23, 1.81, 15.02], [0.0, 6.07, 15.15], [2.61, 3.47, 16.34], [4.0, 1.44, 16.46], [3.34, 5.77, 16.81], [0.73, 4.92, 17.2], [0.0, 0.86, 17.52], [1.23, 2.05, 17.79], [4.0, 3.37, 18.45], [0.0, 4.55, 18.71], [4.5, 0.49, 19.04], [4.5, 5.94, 19.43], [1.23, 3.98, 19.78], [2.61, 1.95, 19.9], [2.61, 5.64, 21.09], [4.0, 3.61, 21.21], [0.73, 1.65, 21.56], [3.34, 0.8, 21.95], [0.0, 3.03, 22.28], [1.23, 4.22, 22.54], [4.0, 5.54, 23.2], [2.61, 0.43, 23.47], [4.5, 2.67, 23.8], [1.88, 1.82, 24.18], [1.23, 6.15, 24.53], [2.61, 4.12, 24.66], [0.0, 1.52, 25.84], [4.0, 5.78, 25.97], [0.73, 3.82, 26.32], [3.36, 2.97, 26.69], [-0.01, 5.2, 27.04], [3.85, 0.08, 27.29], [1.41, 1.39, 27.89], [2.62, 2.58, 28.21], [4.48, 4.82, 28.56], [1.87, 3.96, 28.92], [3.86, 2.02, 29.28], [5.22, 12.56, 29.45], [5.23, 3.45, 30.7], [1.38, 1.51, 30.58], [0.83, 5.75, 30.82], [2.57, 1.06, 31.79], [3.63, 2.34, 32.14], [1.71, 0.57, 33.16], [3.07, 7.03, 7.66], [3.97, 11.59, 8.98], [2.48, 6.59, 9.17], [1.73, 7.99, 9.9], [1.22, 12.37, 10.15], [2.53, 10.27, 10.35], [5.19, 7.63, 11.53], [3.97, 11.86, 11.71], [0.72, 9.91, 12.0], [3.35, 9.05, 12.42], [5.21, 11.28, 12.76], [1.21, 12.46, 13.01], [1.39, 7.51, 13.68], [2.62, 8.68, 13.95], [4.5, 10.91, 14.29], [1.88, 10.06, 14.67], [3.84, 8.1, 15.02], [2.61, 12.36, 15.15], [0.0, 9.76, 16.34], [1.39, 7.73, 16.46], [0.73, 12.06, 16.81], [3.34, 11.21, 17.2], [2.61, 7.16, 17.52], [3.84, 8.34, 17.79], [1.39, 9.66, 18.45], [2.61, 10.84, 18.71], [1.88, 6.79, 19.04], [1.88, 12.23, 19.43], [3.84, 10.27, 19.78], [0.0, 8.24, 19.9], [0.0, 11.93, 21.09], [1.39, 9.9, 21.21], [3.34, 7.94, 21.56], [0.73, 7.09, 21.95], [2.61, 9.33, 22.28], [3.84, 10.51, 22.54], [1.39, 11.83, 23.2], [0.0, 6.72, 23.47], [1.88, 8.96, 23.8], [4.5, 8.11, 24.18], [3.84, 12.44, 24.53], [0.0, 10.41, 24.66], [2.61, 7.81, 25.84], [1.39, 12.07, 25.97], [3.34, 10.11, 26.32], [0.74, 9.25, 26.77], [2.61, 11.5, 27.03], [1.21, 6.4, 27.32], [4.0, 7.72, 28.06], [0.01, 8.89, 28.3], [1.88, 11.13, 28.56], [4.5, 10.29, 29.02], [1.2, 8.33, 29.41], [2.62, 6.23, 29.37], [2.67, 10.1, 30.52], [3.87, 7.53, 30.97], [3.49, 12.3, 31.16], [5.05, 6.65, 31.89], [0.8, 7.7, 32.86], [4.27, 5.56, 32.92], [4.78, 1.21, 56.3], [1.75, 3.61, 55.61], [5.11, 7.1, 55.4], [4.11, 0.66, 54.81], [2.2, 5.67, 55.21], [3.46, 11.6, 54.98], [2.21, 8.6, 54.84], [2.79, 1.89, 54.41], [1.3, 7.07, 54.45], [0.21, 0.65, 53.61], [0.83, 3.25, 53.7], [4.34, 4.62, 53.19], [1.85, 10.43, 53.85], [0.71, 5.96, 52.99], [0.35, 8.47, 52.98], [1.58, 1.86, 52.54], [3.1, 7.32, 52.64], [2.46, 0.29, 52.31], [3.38, 10.07, 52.29], [2.86, 2.9, 51.78], [4.21, 8.41, 51.83], [0.35, 1.88, 51.25], [4.89, 4.39, 51.14], [1.4, 5.85, 50.88], [3.93, 11.9, 50.98], [4.94, 7.17, 50.61], [0.23, 9.7, 50.53], [4.15, 3.02, 50.04], [2.8, 8.68, 50.11], [3.38, 1.36, 49.66], [2.3, 11.31, 49.67], [2.87, 3.99, 49.23], [1.52, 9.64, 49.29], [0.2, 3.0, 48.77], [0.77, 5.51, 48.64], [4.33, 6.92, 48.41], [1.72, 0.62, 48.42], [0.77, 8.32, 48.19], [0.21, 10.85, 48.06], [1.52, 4.19, 47.54], [2.87, 9.85, 47.61], [2.3, 2.52, 47.16], [3.38, 12.48, 47.17], [2.8, 5.15, 46.73], [4.15, 10.81, 46.79], [0.24, 4.16, 46.27], [4.91, 6.68, 46.14], [1.34, 8.09, 45.91], [3.96, 1.79, 45.92], [4.91, 9.49, 45.69], [0.24, 12.01, 45.56], [4.15, 5.36, 45.04], [2.8, 11.02, 45.11], [3.38, 3.69, 44.66], [2.3, 1.06, 44.67], [2.87, 6.32, 44.23], [1.52, 11.98, 44.3], [0.2, 5.33, 43.77], [0.77, 7.84, 43.64], [4.33, 9.25, 43.41], [1.72, 2.95, 43.42], [0.77, 10.65, 43.19], [0.21, 0.59, 43.06], [1.52, 6.52, 42.54], [2.87, 12.18, 42.61], [2.3, 4.86, 42.16], [3.38, 2.23, 42.18], [2.8, 7.48, 41.73], [4.15, 0.56, 41.8], [0.24, 6.49, 41.27], [4.91, 9.01, 41.14], [1.34, 10.42, 40.91], [3.96, 4.12, 40.92], [4.91, 11.82, 40.7], [0.24, 1.76, 40.56], [4.15, 7.69, 40.04], [2.8, 0.76, 40.11], [3.38, 6.02, 39.66], [2.3, 3.39, 39.67], [2.87, 8.65, 39.23], [1.52, 1.72, 39.3], [0.21, 7.68, 38.8], [0.8, 10.2, 38.64], [4.31, 11.55, 38.48], [1.72, 5.3, 38.42], [0.75, 0.37, 38.21], [0.06, 2.92, 38.11], [1.51, 8.85, 37.53], [2.75, 1.88, 37.58], [2.24, 7.16, 37.14], [3.24, 4.57, 37.06], [2.74, 9.8, 36.62], [4.08, 2.86, 36.78], [0.16, 8.81, 36.37], [4.84, 11.41, 36.28], [1.32, 0.25, 36.04], [3.76, 6.43, 35.72], [4.88, 1.54, 35.81], [-0.06, 4.06, 35.48], [4.26, 10.11, 35.11], [2.62, 2.83, 35.11], [3.34, 8.52, 34.4], [2.12, 5.64, 34.55], [3.2, 11.09, 34.09], [1.44, 3.99, 34.46], [0.52, 10.12, 34.08], [2.12, 9.47, 32.99], [1.08, 3.57, 32.81]], "largest_force_eV_per_A": 0.063}, "notes_on_the_results": {"warnings": ["SnWO₄'s bare levels, and so the dipole, are those of its partly filled plane, and may be far from a real surface's. So may the line-up, where the crystals hardly bond.", "The joined cell has rearranged, moving an atom of O in AgTcO₄ by 1.5 Å and an atom of Sn in SnWO₄ by 1.9 Å, and another search could end elsewhere."]}, "run_times": ["structure search with the learned potential PET-MAD and D3 (228 atoms): 1,106 s on 16 vCPUs (Intel Xeon).", "r²SCAN+rVV10 potentials and edges of a bulk crystal in our DFT code, 2 runs (12 to 24 atoms): 7 to 9 s each on 16 vCPUs (AMD EPYC).", "HSE06 band edges of a bulk crystal in our DFT code (12 atoms): 22 s on 16 vCPUs (Intel Xeon).", "HSE06 band edges of a bulk crystal in our DFT code (24 atoms): 11 s on 60 vCPUs (AMD EPYC).", "r²SCAN+rVV10 relaxation of a slab in our DFT code, 8 runs (108 to 228 atoms): 82 to 3,925 s each on 16 vCPUs (AMD EPYC, Intel Xeon).", "r²SCAN+rVV10 single point of a slab in our DFT code, 7 runs (108 to 228 atoms): 51 to 459 s each on 16 vCPUs (AMD EPYC, Intel Xeon)."]}